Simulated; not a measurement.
{"series": "Ordered monolayers: R = phenyl; bare Pd(111); 5.09 molecules per nm²", "what_changes": "the head", "about": "These values are gathered from the members' own records, and the series may have further members that aren't given here. A pair of members is compared in the methods that have both. The methods disagree on it if two put it in opposite orders, each by more than any stated margin, and it's otherwise too close to tell if one is within that margin. Signs are counted likewise. A percentage is null where the mean size is within the margin. Agreement between methods doesn't show that they're right.", "quantities": [{"quantity": "the energy of the equation, per molecule, in eV", "methods_and_checks": ["Plane-wave PAW DFT in VASP 6.6.1, at 0 K with no vibrations. rev-vdW-DF2 relaxed the structures, and r²SCAN+rVV10, optB88-vdW and BEEF-vdW are single points on those. These calculations missed our marks against measured monolayers, as their changes of work function are off by 69 to 87%, mostly too negative, and their energies are unchecked. A second, harder search of 55 random layers found a packing over 0.1 eV lower for 3 of them, by up to 0.3 eV (16%). It moved their changes of work function, which depend strongly on the packing, by about 0.14 eV (12%) on average, and by up to 1.6 eV."], "members": [{"member": "R–COOH → RCOO* + ½ H₂", "note": "A run with spin in rev-vdW-DF2, on the relaxations' k-points, kept 0.5 μB a cell, which the values leave out.", "rev-vdW-DF2": -0.65, "r²SCAN+rVV10": -0.86, "optB88-vdW": -0.88, "BEEF-vdW": -0.15}, {"member": "R–NH₂ → RNH₂*", "note": "This layer is overcrowded: in rev-vdW-DF2 that of 4.36 per nm², at -1.27 eV a molecule, is lower even per area. Not every molecule has a bond to the face, going by distances. A ring has leant over, and binds the metal through its own carbons, so its values are unlike an upright layer's, which in BEEF-vdW is often the lower.", "rev-vdW-DF2": -1.06, "r²SCAN+rVV10": -1.22, "optB88-vdW": -1.13, "BEEF-vdW": -0.46}, {"member": "R–PO(OH)₂ → RPO₃H* + ½ H₂", "note": "A run with spin in rev-vdW-DF2, on the relaxations' k-points, kept 4.6 μB a cell, which the values leave out.", "rev-vdW-DF2": -1.21, "r²SCAN+rVV10": -1.52, "optB88-vdW": -1.47, "BEEF-vdW": -0.38}, {"member": "R–SH → RS* + ½ H₂", "rev-vdW-DF2": -1.63, "r²SCAN+rVV10": -1.88, "optB88-vdW": -1.64, "BEEF-vdW": -0.9}], "agreement": {"margin": 0.1, "all methods": {"on_each_member's_sign": {"agree": 4, "disagree": 0}, "on_each_pair's_order": {"agree": 5, "disagree": 0, "too_close_to_tell": 1}}, "r²SCAN+rVV10 against rev-vdW-DF2": {"on_each_member's_sign": {"agree": 4, "disagree": 0}, "on_each_pair's_order": {"agree": 6, "disagree": 0}, "mean_difference": -0.232, "mean_absolute_difference_as_percent_of_the_mean_size": 20.4, "mean_absolute_difference_in_changes_between_members_as_percent_of_their_mean_size": 15.9}, "optB88-vdW against rev-vdW-DF2": {"on_each_member's_sign": {"agree": 4, "disagree": 0}, "on_each_pair's_order": {"agree": 6, "disagree": 0}, "mean_difference": -0.142, "mean_absolute_difference_as_percent_of_the_mean_size": 12.5, "mean_absolute_difference_in_changes_between_members_as_percent_of_their_mean_size": 29.4}, "BEEF-vdW against rev-vdW-DF2": {"on_each_member's_sign": {"agree": 4, "disagree": 0}, "on_each_pair's_order": {"agree": 5, "disagree": 0, "too_close_to_tell": 1}, "mean_difference": 0.665, "mean_absolute_difference_as_percent_of_the_mean_size": 58.5, "mean_absolute_difference_in_changes_between_members_as_percent_of_their_mean_size": 36.2}}}, {"quantity": "the change of work function, in eV", "methods_and_checks": ["Plane-wave PAW DFT in VASP 6.6.1, at 0 K with no vibrations. rev-vdW-DF2 relaxed the structures, and r²SCAN+rVV10, optB88-vdW and BEEF-vdW are single points on those. These calculations missed our marks against measured monolayers, as their changes of work function are off by 69 to 87%, mostly too negative, and their energies are unchecked. A second, harder search of 55 random layers found a packing over 0.1 eV lower for 3 of them, by up to 0.3 eV (16%). It moved their changes of work function, which depend strongly on the packing, by about 0.14 eV (12%) on average, and by up to 1.6 eV."], "members": [{"member": "R–COOH → RCOO* + ½ H₂", "note": "A run with spin in rev-vdW-DF2, on the relaxations' k-points, kept 0.5 μB a cell, which the values leave out.", "rev-vdW-DF2": -1.64, "r²SCAN+rVV10": -1.56, "optB88-vdW": -1.6, "BEEF-vdW": -1.43}, {"member": "R–NH₂ → RNH₂*", "note": "This layer is overcrowded: in rev-vdW-DF2 that of 4.36 per nm², at -1.27 eV a molecule, is lower even per area. Not every molecule has a bond to the face, going by distances. A ring has leant over, and binds the metal through its own carbons, so its values are unlike an upright layer's, which in BEEF-vdW is often the lower.", "rev-vdW-DF2": -1.59, "r²SCAN+rVV10": -1.54, "optB88-vdW": -1.55, "BEEF-vdW": -1.42}, {"member": "R–PO(OH)₂ → RPO₃H* + ½ H₂", "note": "A run with spin in rev-vdW-DF2, on the relaxations' k-points, kept 4.6 μB a cell, which the values leave out.", "rev-vdW-DF2": -1.95, "r²SCAN+rVV10": -1.83, "optB88-vdW": -1.92, "BEEF-vdW": -1.71}, {"member": "R–SH → RS* + ½ H₂", "rev-vdW-DF2": -2.25, "r²SCAN+rVV10": -2.19, "optB88-vdW": -2.2, "BEEF-vdW": -2.02}], "agreement": {"margin": 0.3, "all methods": {"on_each_member's_sign": {"agree": 4, "disagree": 0}, "on_each_pair's_order": {"agree": 2, "disagree": 0, "too_close_to_tell": 4}}, "r²SCAN+rVV10 against rev-vdW-DF2": {"on_each_member's_sign": {"agree": 4, "disagree": 0}, "on_each_pair's_order": {"agree": 2, "disagree": 0, "too_close_to_tell": 4}, "mean_difference": 0.0775, "mean_absolute_difference_as_percent_of_the_mean_size": 4.2, "mean_absolute_difference_in_changes_between_members_as_percent_of_their_mean_size": 10.0}, "optB88-vdW against rev-vdW-DF2": {"on_each_member's_sign": {"agree": 4, "disagree": 0}, "on_each_pair's_order": {"agree": 4, "disagree": 0, "too_close_to_tell": 2}, "mean_difference": 0.04, "mean_absolute_difference_as_percent_of_the_mean_size": 2.2, "mean_absolute_difference_in_changes_between_members_as_percent_of_their_mean_size": 2.6}, "BEEF-vdW against rev-vdW-DF2": {"on_each_member's_sign": {"agree": 4, "disagree": 0}, "on_each_pair's_order": {"agree": 2, "disagree": 0, "too_close_to_tell": 4}, "mean_difference": 0.213, "mean_absolute_difference_as_percent_of_the_mean_size": 11.4, "mean_absolute_difference_in_changes_between_members_as_percent_of_their_mean_size": 10.0}}}]}